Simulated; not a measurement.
{"material": "C2/m NbSb₂(001) on Cmc2₁ Bi₂SiO₅(100)", "family": "metals on semiconductors and insulators", "design": {"substrate": "Bi2SiO5", "film": "NbSb2", "fit": 1}, "method": "One abrupt interface between two stoichiometric slabs in vacuum, at 0 K, with the film strained to the substrate. Indices are on the axes of each space group's standard setting. Each crystal was relaxed beforehand in r²SCAN+rVV10 in VASP. The learned potential PET-MAD ranked its faces and endings, and with D3 chose the arrangement, and but for magnetic metals and some other magnets set the film's thinning and inner displacements and each slab's far face, which DFT holds as they are. r²SCAN+rVV10 in our DFT code (PAW, 480 eV, dipole correction) relaxed up to 6 Å on each side of the interface, and the same atoms of each slab alone, for up to three pairs of endings. The values are those of the pair with the highest work of separation less the cost of its two cuts, which is the potential's less what the bare slabs gain in DFT. Band edges are those of the unstrained bulk crystals in HSE06, plus any spin–orbit shift, lined up by the atoms' potentials in each slab's middle, and followed to the interface along any field there. The spin–orbit shifts of Bi₂SiO₅ are HSE06's own, on that build. They're how far the whole zone's edges move, against the mean potential, when the coupling is turned on.", "check_against_measurements": {"summary": "The barriers were compared with published measurements on 249 pairs, whatever face was measured and with a pair's two barriers related by its measured gap, and were 0.45 eV off for electrons and 0.53 for holes (root mean square), with the largest misses on wide gaps. Their differences between two substrates under one metal beat predicting none, though for electrons only narrowly without the gaps of over 5 eV, but those between two metals on one substrate didn't: they were 0.44 eV off against 0.38, though 70% of those measured at 0.2 eV or more had the right sign. The works were compared with those of 62 pairs, mostly from liquid drops on ceramics or glass and then raised by 28% (the median by which the solid metals' calculated surface energies exceed their liquids' measured surface tensions), and were 0.76 J/m² too high on average, most of all on nitrides, SiC and diamond, and their differences were worse than predicting none (1.04 against 0.54 J/m²). The dipole is unchecked. Where two metals' barriers were calculated to differ by 0.65 eV or more, the measured difference was typically a third of that, so a ranking of metals is the calculation's, and may not hold in real contacts. The 25 electron barriers that were calculated at 0.6 eV or less, with 1.5 eV or more for holes, were 0.5 eV too low on average. About a fifth of the library was added after this comparison: most of its magnets, ordered alloys and semimetals, every crystal of over 24 atoms, and those with Pr, Nd or a noble gas. Eleven electron barriers with those metals, seven of them Cr's, were then 0.77 eV off, or 0.43 without Cr on BN, which was 2.2 eV too low. Three more were stopped unfinished.", "properties": {"electron barrier": {"bar": "missed, with an error in a change of substrate of 0.63 eV, against a bar of 0.40 and 1.31 for predicting no change", "least_change_taken_as_resolved": "0.65 eV"}, "hole barrier": {"bar": "missed, with an error in a change of substrate of 0.80 eV, against a bar of 0.40 and 1.71 for predicting no change", "least_change_taken_as_resolved": "0.8 eV"}}, "failed": {"a barrier's change between two metals on one substrate": "an error of 0.44 eV, against a bar of 0.40 and 0.38 for predicting no change", "work of separation": "an error in a change of 1.04 J/m², against a bar of 0.45 and 0.54 for predicting no change"}}, "known_limit": "Against measurements of liquid metals on crystals with a gap, this method's works of separation did worse than predicting no change. They are those of ideal, clean faces, and can be many times the measured ones, above all on diamond, SiC and nitrides. Our DFT code often warns that a k-mesh, which is shifted off Γ, lacks the crystal's symmetry. For 107 bulk crystals with that warning, the HSE06 gaps were within 0.1 eV of VASP's. Its effect on the slabs is untested.", "warnings": ["Nothing tests how far the two crystals would react in time, or whether this interface could be grown. Other faces, endings or oxygen contents can give very different values."], "caution": "Some of these results are doubtful; see the notes after them.", "substrate": {"formula": "Bi2SiO5", "space_group": "Cmc2_1", "lattice_lengths_A": [15.134, 5.467, 5.31], "face": "(100)", "cells_in_the_ending": 1, "outer_planes_before_relaxing": "O₂, Bi₂ at 1.3 Å, O₂ at 2.4 Å (the cut goes through a plane of O₄, and leaves it partly filled, with O₂)", "on_the_relaxed_bare_face": "each element's outermost atom lies at a depth of 0.0 Å for O, 0.1 Å for Bi and 3.5 Å for Si", "hse06_gap_eV": 3.65, "r2scan_rvv10_gap_without_spin_orbit_coupling_eV": 3.26, "spin_orbit_coupling_included": true, "bare_ionisation_energy_eV": 6.6, "bare_electron_affinity_eV": 2.95}, "film": {"formula": "NbSb2", "space_group": "C2/m", "lattice_lengths_A": [10.262, 3.658, 8.371], "face": "(001)", "cells_in_the_ending": 1, "outer_planes_before_relaxing": "Nb, Sb at 0.6 Å, Sb at 2.2 Å, Nb at 2.8 Å", "on_the_relaxed_bare_face": "each element's outermost atom lies at a depth of 0.0 Å for Sb and 0.0 Å for Nb", "note": "The lattice lengths are the unstrained crystal's, and the bare levels the strained film's.", "bare_work_function_eV": 3.77}, "fit": "3 cells of NbSb₂(001) on 2 of Bi₂SiO₅(100), with [130] along [01-1], in 58.1 Å² and 132 atoms; the film is strained by +3.5% and −0.4% in the plane and −1.0% along its normal", "values": {"electron_barrier_eV": 0.85, "hole_barrier_eV": 2.8, "work_of_separation_J_per_m2": 2.47, "shortest_distance_across_A": 1.85, "interface_dipole_eV": -0.03}, "standard_errors": {}, "definitions": {"electron_barrier_eV": "The substrate's conduction edge less the Fermi level.", "hole_barrier_eV": "The Fermi level less the substrate's valence edge.", "work_of_separation_J_per_m2": "The energy to part the interface into two relaxed slabs, with the film still strained.", "shortest_distance_across_A": "The shortest distance between an atom of the substrate and one of the film.", "interface_dipole_eV": "How far joining raises the film's levels against the substrate's, from where a common vacuum level puts them."}, "search": ["the learned potential PET-MAD, with D3's dispersion, relaxed 48 placings of 3 pairs of endings, and has a work of separation of 2.76 J/m² for this one", "Bi₂SiO₅ ends, before relaxing and in one cell of its face, in O₂, Bi₂ at 1.3 Å, O₂ at 2.4 Å (the cut goes through a plane of O₄, and leaves it partly filled, with O₂)", "NbSb₂ ends, before relaxing and in one cell of its face, in Nb, Sb at 0.6 Å, Sb at 2.2 Å, Nb at 2.8 Å"], "other_endings": [], "bonding": "shortest distance across 1.85 Å (Nb–O, the film's atom first); contacts within 1.17 times their covalent radii and 0.7 Å of both atoms' shortest: Nb–O 10.3 per nm² at 1.85–2.15 Å, Sb–Bi 1.7 per nm² at 3.35 Å", "structure": {"cell_A": [[5.31, 5.467, 0.0], [-5.31, 5.467, 0.0], [0.0, 0.0, 50.4]], "symbols": "O O Bi Bi O O Si Si O O O O Bi Bi O O O O Bi Bi O O Si Si O O O O Bi Bi O O O O Bi Bi O O Si Si O O O O Bi Bi O O O O Bi Bi O O Si Si O O O O Bi Bi O O O O Bi Bi O O Si Si O O O O Bi Bi O O O O Bi Bi O O Si Si O O O O Bi Bi O O Sb Sb Nb Sb Sb Nb Sb Sb Nb Sb Sb Nb Sb Sb Nb Sb Sb Nb Sb Sb Nb Sb Sb Nb Sb Sb Nb Sb Sb Nb Sb Sb Nb Sb Sb Nb", "substrate_atoms": 96, "positions_from_the_learned_potential_A": [[1.68, 4.93, 6.65], [-0.98, 6.01, 6.65], [-0.08, 4.47, 7.64], [-2.73, 6.46, 7.64], [3.15, 4.85, 9.08], [0.5, 0.62, 9.08], [0.27, 1.76, 10.19], [2.92, 3.71, 10.2], [-1.17, 8.04, 9.98], [1.48, 2.9, 9.98], [0.34, 1.19, 11.7], [2.99, 4.29, 11.7], [-2.63, 6.68, 12.71], [0.02, 4.26, 12.71], [-1.2, 5.52, 14.0], [1.45, 5.41, 14.0], [1.45, 2.68, 14.01], [-1.2, 8.25, 14.01], [0.02, 1.52, 15.29], [2.68, 3.94, 15.29], [-2.26, 7.25, 16.4], [0.39, 3.68, 16.4], [0.28, 4.49, 17.79], [-2.37, 6.45, 17.79], [4.18, 5.34, 17.79], [-3.79, 5.6, 17.79], [0.39, 3.68, 19.18], [-2.26, 7.25, 19.18], [2.68, 3.94, 20.28], [0.02, 1.52, 20.28], [-1.2, 8.25, 21.56], [1.45, 2.68, 21.56], [1.45, 5.41, 21.58], [-1.2, 5.52, 21.58], [0.02, 4.26, 22.86], [-2.63, 6.68, 22.86], [2.99, 4.5, 23.96], [0.32, 1.05, 23.76], [0.29, 1.7, 25.21], [2.91, 3.7, 25.34], [-1.01, 8.26, 25.45], [1.61, 2.68, 25.31], [0.27, 0.66, 26.42], [2.76, 4.48, 26.73], [-1.62, 7.64, 28.1], [-0.28, 4.43, 27.86], [-1.1, 5.79, 29.26], [3.09, 5.79, 30.26], [-3.63, 4.93, 6.65], [4.33, 6.01, 6.65], [-0.08, 9.94, 7.64], [2.58, 6.46, 7.64], [-2.16, 4.85, 9.08], [0.5, 6.09, 9.08], [0.27, 7.23, 10.19], [-2.39, 3.71, 10.2], [-1.17, 2.57, 9.98], [1.48, 8.37, 9.98], [0.34, 6.65, 11.7], [-2.32, 4.29, 11.7], [2.68, 6.68, 12.71], [0.02, 9.72, 12.71], [4.11, 5.52, 14.0], [-3.86, 5.41, 14.0], [1.45, 8.15, 14.01], [-1.2, 2.79, 14.01], [0.02, 6.99, 15.29], [-2.63, 3.94, 15.29], [3.05, 7.25, 16.4], [0.39, 9.15, 16.4], [0.28, 9.95, 17.79], [2.94, 6.45, 17.79], [-1.13, 5.34, 17.79], [1.52, 5.6, 17.79], [0.39, 9.15, 19.18], [3.05, 7.25, 19.18], [-2.63, 3.94, 20.28], [0.02, 6.99, 20.28], [-1.2, 2.79, 21.56], [1.45, 8.15, 21.56], [-3.86, 5.41, 21.58], [4.11, 5.52, 21.58], [0.02, 9.72, 22.86], [2.68, 6.68, 22.86], [-2.4, 4.49, 24.08], [0.43, 6.43, 24.11], [0.31, 7.26, 25.48], [-2.34, 3.68, 25.45], [-1.02, 2.69, 25.37], [1.63, 8.21, 25.64], [0.09, 6.41, 26.85], [-2.1, 4.51, 26.83], [0.56, 9.47, 28.99], [3.94, 5.98, 27.81], [-1.23, 2.8, 29.34], [-2.3, 7.9, 30.27], [-0.29, 4.12, 43.75], [1.94, 2.3, 43.1], [0.93, 4.12, 41.11], [3.97, 4.13, 40.56], [1.59, 2.29, 38.95], [-0.68, 4.14, 38.37], [3.68, 4.15, 36.39], [0.88, 4.09, 35.91], [-0.08, 2.31, 33.91], [-2.3, 7.79, 33.48], [0.6, 4.13, 31.77], [3.65, 4.11, 31.11], [-0.29, 0.48, 43.75], [-3.37, 4.13, 43.1], [-4.38, 5.95, 41.11], [-1.34, 5.95, 40.56], [-3.72, 4.12, 38.95], [4.63, 5.96, 38.37], [-1.63, 5.97, 36.39], [-4.43, 5.91, 35.91], [-0.06, 9.58, 33.89], [-2.33, 4.09, 33.22], [-4.6, 5.99, 31.81], [-1.61, 6.08, 31.21], [-0.29, 7.77, 43.75], [1.94, 5.95, 43.1], [0.93, 7.77, 41.11], [-1.34, 2.31, 40.56], [1.59, 5.94, 38.95], [-0.68, 7.78, 38.37], [-1.63, 2.33, 36.39], [0.88, 7.74, 35.91], [-0.07, 5.91, 33.93], [3.02, 5.9, 33.53], [0.72, 7.7, 31.84], [-1.66, 2.11, 31.0]], "relaxed_positions_A": [[1.68, 4.93, 6.65], [-0.98, 6.01, 6.65], [-0.08, 4.47, 7.64], [-2.73, 6.46, 7.64], [3.15, 4.85, 9.08], [0.5, 0.62, 9.08], [0.27, 1.76, 10.19], [2.92, 3.71, 10.2], [-1.17, 8.04, 9.98], [1.48, 2.9, 9.98], [0.34, 1.19, 11.7], [2.99, 4.29, 11.7], [-2.63, 6.68, 12.71], [0.02, 4.26, 12.71], [-1.2, 5.52, 14.0], [1.45, 5.41, 14.0], [1.45, 2.68, 14.01], [-1.2, 8.25, 14.01], [0.02, 1.52, 15.29], [2.68, 3.94, 15.29], [-2.26, 7.25, 16.4], [0.39, 3.68, 16.4], [0.28, 4.49, 17.79], [-2.37, 6.45, 17.79], [4.18, 5.34, 17.79], [-3.79, 5.6, 17.79], [0.39, 3.68, 19.18], [-2.26, 7.25, 19.18], [2.68, 3.94, 20.28], [0.02, 1.52, 20.28], [-1.2, 8.25, 21.56], [1.45, 2.68, 21.56], [1.45, 5.41, 21.58], [-1.2, 5.52, 21.58], [0.02, 4.26, 22.86], [-2.63, 6.68, 22.86], [3.05, 4.55, 23.96], [0.35, 1.01, 23.77], [0.29, 1.73, 25.2], [2.91, 3.71, 25.31], [-1.08, 8.19, 25.37], [1.56, 2.77, 25.22], [0.33, 0.77, 26.48], [2.78, 4.46, 26.73], [-1.61, 7.64, 28.07], [-0.32, 4.38, 27.92], [-1.15, 5.78, 29.28], [3.13, 5.79, 30.21], [-3.63, 4.93, 6.65], [4.33, 6.01, 6.65], [-0.08, 9.94, 7.64], [2.58, 6.46, 7.64], [-2.16, 4.85, 9.08], [0.5, 6.09, 9.08], [0.27, 7.23, 10.19], [-2.39, 3.71, 10.2], [-1.17, 2.57, 9.98], [1.48, 8.37, 9.98], [0.34, 6.65, 11.7], [-2.32, 4.29, 11.7], [2.68, 6.68, 12.71], [0.02, 9.72, 12.71], [4.11, 5.52, 14.0], [-3.86, 5.41, 14.0], [1.45, 8.15, 14.01], [-1.2, 2.79, 14.01], [0.02, 6.99, 15.29], [-2.63, 3.94, 15.29], [3.05, 7.25, 16.4], [0.39, 9.15, 16.4], [0.28, 9.95, 17.79], [2.94, 6.45, 17.79], [-1.13, 5.34, 17.79], [1.52, 5.6, 17.79], [0.39, 9.15, 19.18], [3.05, 7.25, 19.18], [-2.63, 3.94, 20.28], [0.02, 6.99, 20.28], [-1.2, 2.79, 21.56], [1.45, 8.15, 21.56], [-3.86, 5.41, 21.58], [4.11, 5.52, 21.58], [0.02, 9.72, 22.86], [2.68, 6.68, 22.86], [-2.39, 4.51, 24.06], [0.41, 6.39, 24.07], [0.28, 7.22, 25.44], [-2.37, 3.65, 25.42], [-1.08, 2.62, 25.28], [1.58, 8.21, 25.56], [0.04, 6.4, 26.83], [-2.09, 4.44, 26.82], [0.58, 9.52, 28.99], [3.93, 6.02, 27.81], [-1.23, 2.76, 29.34], [-2.26, 7.93, 30.24], [-0.24, 4.13, 43.78], [1.98, 2.31, 43.13], [0.98, 4.13, 41.15], [4.01, 4.14, 40.6], [1.63, 2.3, 38.98], [-0.64, 4.15, 38.4], [3.72, 4.16, 36.42], [0.92, 4.1, 35.95], [-0.03, 2.31, 33.96], [-2.27, 7.8, 33.5], [0.6, 4.16, 31.75], [3.64, 4.13, 31.14], [-0.24, 0.49, 43.78], [-3.33, 4.14, 43.13], [-4.33, 5.96, 41.15], [-1.3, 5.96, 40.6], [-3.68, 4.13, 38.98], [4.67, 5.97, 38.4], [-1.59, 5.98, 36.42], [-4.39, 5.92, 35.95], [-0.04, 9.59, 33.93], [-2.24, 4.1, 33.24], [-4.56, 5.99, 31.81], [-1.55, 6.15, 31.23], [-0.24, 7.78, 43.78], [1.98, 5.96, 43.13], [0.98, 7.78, 41.15], [-1.3, 2.32, 40.6], [1.63, 5.95, 38.98], [-0.64, 7.79, 38.4], [-1.59, 2.34, 36.42], [0.92, 7.75, 35.95], [-0.02, 5.94, 33.98], [3.04, 5.9, 33.5], [0.75, 7.76, 31.83], [-1.59, 2.1, 31.04]], "largest_force_eV_per_A": 0.048}, "notes_on_the_results": {"warnings": ["Bi₂SiO₅'s bare levels, and so the dipole, are those of its partly filled plane, and may be far from a real surface's. So may the line-up, where the crystals hardly bond.", "NbSb₂ has few states at its Fermi level, which its faces, strain or doping can therefore move, and it's calculated without spin–orbit coupling.", "The joined cell has rearranged, moving an atom of Bi in Bi₂SiO₅ by 3.7 Å, and another search could end elsewhere.", "The crystals have begun to react or mix, and the values include that. These atoms have lost at least half of their shortest bonds to their own crystal, and are bonded to the other: 2 O of Bi₂SiO₅ (from Bi to Nb) and 1 Bi of Bi₂SiO₅ (from O to Nb).", "Alone, the slab of Bi₂SiO₅ has rearranged, moving an atom of O by 2.3 Å. Its bare levels are that slab's, and the work is measured against it.", "The comparison with measurements had no search of the whole zone, and took every spin–orbit shift from r²SCAN, so it doesn't test how the edges of Bi₂SiO₅ are found here."]}, "run_times": ["structure search with the learned potential PET-MAD and D3 (132 atoms): 574 s on 16 vCPUs (AMD EPYC).", "r²SCAN+rVV10 potentials and edges of a bulk crystal in our DFT code (16 atoms): 6 s on 16 vCPUs (AMD EPYC).", "HSE06 band edges of a bulk crystal in our DFT code (16 atoms): 21 s on 16 vCPUs (AMD EPYC).", "r²SCAN+rVV10 relaxation of a slab in our DFT code, 3 runs (36 to 132 atoms): 50 to 624 s each on 16 vCPUs (Intel Xeon).", "r²SCAN+rVV10 single point of a slab in our DFT code, 2 runs (96 to 132 atoms): 202 to 540 s each on 60 vCPUs (AMD EPYC, Intel Xeon).", "r²SCAN+rVV10 single point of a slab in our DFT code (36 atoms): 99 s on 16 vCPUs (Intel Xeon).", "HSE06 band edges of Bi₂SiO₅, at listed points and over the zone, in our DFT code (16 atoms): 19 s on 16 vCPUs (AMD EPYC).", "HSE06 band edges of Bi₂SiO₅ over the zone, without and with spin–orbit coupling, each started from r²SCAN, in our DFT code (16 atoms): 125 s on 16 vCPUs (Intel Xeon)."]}